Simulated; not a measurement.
{"formula": "Ta9Te8", "space_group": "P1", "property": "plasma frequency and Fermi velocity", "method": {"name": "r²SCAN", "program": "The DFT code and BoltzTraP2 26.3.1", "known_error": "In our tests on 28 metals, its plasma frequencies missed the measured ones by 13% in the median and were mostly too high, most of all in the magnets Fe and FeSn, at 1.7 and 2.6 times the measured."}, "notes": ["BoltzTraP2 interpolated the bands from 758 irreducible k-points. The sums over the Fermi surface are at 300 K, without spin–orbit coupling. The plasma frequency is Drude's, unscreened. All electrons are taken to have one mean free path λ, which isn't calculated. Correlations that make electrons heavier are left out."], "values": {"plasma_frequency_eV": 1.26, "rms_fermi_velocity_1e5_m_per_s": 1.9, "resistivity_times_mean_free_path_1e-16_ohm_m2": 62.7, "lowest_plasma_frequency_eV": 0.58, "highest_plasma_frequency_eV": 1.67, "resistivity_times_mean_free_path_along_best_axis_1e-16_ohm_m2": 38.9, "resistivity_times_mean_free_path_along_worst_axis_1e-16_ohm_m2": 251}, "structure": {"cell": {"a": 7.668, "b": 7.539, "c": 7.64, "alpha": 105.39, "beta": 105.35, "gamma": 92.44}, "sites": [["Ta", "1a", 0, 0, 0], ["Ta", "1a", 0.0031, 0.04, 0.4405], ["Ta", "1a", 0.1734, 0.4042, 0.6153], ["Ta", "1a", 0.6614, 0.2372, 0.9195], ["Ta", "1a", 0.7065, 0.2511, 0.4831], ["Ta", "1a", 0.8663, 0.6437, 0.0689], ["Ta", "1a", 0.8774, 0.6124, 0.637], ["Ta", "1a", 0.934, 0.33, 0.2536], ["Ta", "1a", 0.959, 0.3189, 0.83], ["Te", "1a", 0.1342, 0.6906, 0.4263], ["Te", "1a", 0.186, 0.6782, 0.9629], ["Te", "1a", 0.2627, 0.1166, 0.8116], ["Te", "1a", 0.288, 0.1605, 0.3201], ["Te", "1a", 0.5646, 0.5199, 0.7417], ["Te", "1a", 0.6101, 0.5094, 0.2481], ["Te", "1a", 0.6844, 0.9648, 0.1238], ["Te", "1a", 0.7285, 0.9491, 0.6381]], "relaxed_in": "r²SCAN", "starting_structure": "a guess, made by putting other elements into another crystal's structure, and relaxing or resizing it with learned potentials"}, "ground_state": {"method": "r²SCAN", "program": "dft", "energy_above_hull_meV_per_atom": 71, "magnetic_order": "none"}, "notes_on_the_results": {"notes": ["The plasma frequency is 1.67 eV at 17° from [011], 1.28 at 16° from [01−1] and 0.58 at 5° from the normal to the bc plane, with a root mean square of 1.26. On their own k-mesh, these sums have 0.40 states per eV and atom at the Fermi level.", "The resistivity times λ is 38.9 × 10⁻¹⁶ Ω m² at 18° from the normal to the ac plane, 54.9 at 17° from c and 251 at 3° from the normal to the bc plane, with a harmonic mean of 62.7."]}, "run_times": {"this_property": ["r²SCAN single point with band energies, 5 runs (17 atoms, 120 k-points): from 49 s (bands at 91 k-points) to 2.1 min (bands at 320 k-points) on 16 vCPUs (AMD EPYC), summing to 8.7 min.", "BoltzTraP2, band interpolation and Boltzmann transport, 3 runs (17 atoms, 5 bands): from 2 s (91 irreducible k-points) to 4 s (758 irreducible k-points) on 4 vCPUs (AMD EPYC), summing to 8 s.", "Together these used 2.3 vCPU-hours."]}}